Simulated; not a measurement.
{"material": "Pmmn Cu₃Sn(100) on Pnma ScAlO₃(001)", "family": "metals on semiconductors and insulators", "design": {"substrate": "ScAlO3", "film": "Cu3Sn", "fit": 1}, "method": "One abrupt interface between two stoichiometric slabs in vacuum, at 0 K, with the film strained to the substrate. Indices are on the axes of each space group's standard setting. Each crystal was relaxed beforehand in r²SCAN+rVV10 in VASP. The learned potential PET-MAD ranked its faces and endings, and with D3 chose the arrangement, and but for magnetic metals and some other magnets set the film's thinning and inner displacements and each slab's far face, which DFT holds as they are. r²SCAN+rVV10 in our DFT code (PAW, 480 eV, dipole correction) relaxed up to 6 Å on each side of the interface, and the same atoms of each slab alone, for up to three pairs of endings. The values are those of the pair with the highest work of separation less the cost of its two cuts, which is the potential's less what the bare slabs gain in DFT. Band edges are those of the unstrained bulk crystals in HSE06, plus any spin–orbit shift from r²SCAN in VASP, lined up by the atoms' potentials in each slab's middle, and followed to the interface along any field there.", "check_against_measurements": {"summary": "The barriers were compared with published measurements on 249 pairs, whatever face was measured and with a pair's two barriers related by its measured gap, and were 0.45 eV off for electrons and 0.53 for holes (root mean square), with the largest misses on wide gaps. Their differences between two substrates under one metal beat predicting none, though for electrons only narrowly without the gaps of over 5 eV, but those between two metals on one substrate didn't: they were 0.44 eV off against 0.38, though 70% of those measured at 0.2 eV or more had the right sign. The works were compared with those of 62 pairs, mostly from liquid drops on ceramics or glass and then raised by 28% (the median by which the solid metals' calculated surface energies exceed their liquids' measured surface tensions), and were 0.76 J/m² too high on average, most of all on nitrides, SiC and diamond, and their differences were worse than predicting none (1.04 against 0.54 J/m²). The dipole is unchecked. Where two metals' barriers were calculated to differ by 0.65 eV or more, the measured difference was typically a third of that, so a ranking of metals is the calculation's, and may not hold in real contacts. The 25 electron barriers that were calculated at 0.6 eV or less, with 1.5 eV or more for holes, were 0.5 eV too low on average. About a fifth of the library was added after this comparison: most of its magnets, ordered alloys and semimetals, every crystal of over 24 atoms, and those with Pr, Nd or a noble gas. Eleven electron barriers with those metals, seven of them Cr's, were then 0.77 eV off, or 0.43 without Cr on BN, which was 2.2 eV too low. Three more were stopped unfinished.", "properties": {"electron barrier": {"bar": "missed, with an error in a change of substrate of 0.63 eV, against a bar of 0.40 and 1.31 for predicting no change", "least_change_taken_as_resolved": "0.65 eV"}, "hole barrier": {"bar": "missed, with an error in a change of substrate of 0.80 eV, against a bar of 0.40 and 1.71 for predicting no change", "least_change_taken_as_resolved": "0.8 eV"}}, "failed": {"a barrier's change between two metals on one substrate": "an error of 0.44 eV, against a bar of 0.40 and 0.38 for predicting no change", "work of separation": "an error in a change of 1.04 J/m², against a bar of 0.45 and 0.54 for predicting no change"}}, "known_limit": "Against measurements of liquid metals on crystals with a gap, this method's works of separation did worse than predicting no change. They are those of ideal, clean faces, and can be many times the measured ones, above all on diamond, SiC and nitrides.", "warnings": ["Nothing tests how far the two crystals would react in time, or whether this interface could be grown. Other faces, endings or oxygen contents can give very different values."], "substrate": {"formula": "ScAlO3", "space_group": "Pnma", "lattice_lengths_A": [5.224, 7.183, 4.926], "face": "(001)", "cells_in_the_ending": 1, "outer_planes_before_relaxing": "O₂, O at 0.4 Å, Sc₂Al₂ at 0.9 Å, O at 1.5 Å", "on_the_relaxed_bare_face": "each element's outermost atom lies at a depth of 0.0 Å for O, 0.7 Å for Sc and 0.9 Å for Al", "hse06_gap_eV": 6.54, "r2scan_rvv10_gap_without_spin_orbit_coupling_eV": 5.15, "spin_orbit_coupling_included": false, "bare_ionisation_energy_eV": 7.71, "bare_electron_affinity_eV": 1.18}, "film": {"formula": "Cu3Sn", "space_group": "Pmmn", "lattice_lengths_A": [4.282, 5.459, 4.757], "face": "(100)", "cells_in_the_ending": 1, "outer_planes_before_relaxing": "Cu₃Sn, Cu₃Sn at 2.1 Å", "on_the_relaxed_bare_face": "each element's outermost atom lies at a depth of 0.0 Å for Sn and 0.3 Å for Cu", "note": "The lattice lengths are the unstrained crystal's, and the bare levels the strained film's.", "bare_work_function_eV": 4.68}, "fit": "3 cells of Cu₃Sn(100) on 2 of ScAlO₃(001), with [010] along [100], in 75.0 Å² and 232 atoms; the film is strained by +0.7% and −4.3% in the plane and +2.0% along its normal", "values": {"electron_barrier_eV": 3.05, "hole_barrier_eV": 3.49, "work_of_separation_J_per_m2": 0.93, "shortest_distance_across_A": 2.02, "interface_dipole_eV": 0.46}, "standard_errors": {}, "definitions": {"electron_barrier_eV": "The substrate's conduction edge less the Fermi level.", "hole_barrier_eV": "The Fermi level less the substrate's valence edge.", "work_of_separation_J_per_m2": "The energy to part the interface into two relaxed slabs, with the film still strained.", "shortest_distance_across_A": "The shortest distance between an atom of the substrate and one of the film.", "interface_dipole_eV": "How far joining raises the film's levels against the substrate's, from where a common vacuum level puts them."}, "search": ["the learned potential PET-MAD, with D3's dispersion, relaxed 32 placings, and has a work of separation of 1.16 J/m² for this one", "ScAlO₃ ends, before relaxing and in one cell of its face, in O₂, O at 0.4 Å, Sc₂Al₂ at 0.9 Å, O at 1.5 Å", "Cu₃Sn ends, before relaxing and in one cell of its face, in Cu₃Sn, Cu₃Sn at 2.1 Å"], "other_endings": [], "bonding": "shortest distance across 2.02 Å (Cu–O, the film's atom first); contacts within 1.17 times their covalent radii and 0.7 Å of both atoms' shortest: Cu–O 6.7 per nm² at 2.02–2.23 Å, Sn–O 1.3 per nm² at 2.39 Å, Cu–Sc 5.3 per nm² at 2.83–3.21 Å, Sn–Sc 2.7 per nm² at 3.36–3.38 Å", "structure": {"cell_A": [[5.224, 0.0, 0.0], [0.0, 14.366, 0.0], [0.0, 0.0, 46.08]], "symbols": "O O O Sc Al Al Sc O O O O O O Sc Al Al Sc O O O O O O Sc Al Al Sc O O O O O O Sc Al Al Sc O O O O O O Sc Al Al Sc O O O O O O Sc Al Al Sc O O O O O O Sc Al Al Sc O O O O O O Sc Al Al Sc O O O O O O Sc Al Al Sc O O O O O O Sc Al Al Sc O O O O O O Sc Al Al Sc O O O O O O Sc Al Al Sc O O O O O O Sc Al Al Sc O O O O O O Sc Al Al Sc O O O O O O Sc Al Al Sc O O O O O O Sc Al Al Sc O O O Cu Cu Cu Sn Cu Cu Cu Sn Cu Cu Cu Sn Cu Cu Cu Sn Cu Cu Cu Sn Cu Cu Cu Sn Cu Cu Cu Sn Cu Cu Cu Sn Cu Cu Cu Sn Cu Cu Cu Sn Cu Cu Cu Sn Cu Cu Cu Sn Cu Cu Cu Sn Cu Cu Cu Sn Cu Cu Cu Sn Cu Cu Cu Sn Cu Cu Cu Sn Cu Cu Cu Sn", "substrate_atoms": 160, "positions_from_the_learned_potential_A": [[0.85, 3.78, 7.03], [0.85, 7.0, 7.03], [2.44, 1.8, 7.33], [5.11, 5.39, 7.71], [2.49, 0.04, 7.88], [2.49, 3.55, 7.88], [0.34, 1.79, 7.76], [2.97, 5.39, 7.9], [4.16, 3.15, 8.77], [4.16, 0.44, 8.77], [1.63, 3.23, 9.46], [1.63, 0.36, 9.46], [0.25, 5.39, 9.7], [2.98, 1.8, 10.17], [5.21, 0.01, 10.29], [5.21, 3.58, 10.29], [2.22, 5.39, 10.47], [4.99, 1.8, 10.9], [3.64, 4.05, 11.26], [3.64, 6.72, 11.26], [1.02, 4.05, 11.84], [1.02, 6.72, 11.84], [2.39, 1.8, 12.19], [4.86, 5.39, 12.67], [2.61, 0.0, 12.77], [2.61, 3.59, 12.77], [0.36, 1.8, 12.88], [2.84, 5.39, 13.36], [4.21, 3.16, 13.71], [4.21, 0.43, 13.71], [1.59, 3.16, 14.29], [1.59, 0.43, 14.29], [0.22, 5.39, 14.65], [2.98, 1.8, 15.13], [0.0, 0.0, 15.23], [0.0, 3.59, 15.23], [2.25, 5.39, 15.34], [5.0, 1.8, 15.82], [3.63, 4.03, 16.18], [3.63, 6.75, 16.18], [1.02, 4.03, 16.76], [1.02, 6.75, 16.76], [2.39, 1.8, 17.11], [4.86, 5.39, 17.59], [2.61, 0.0, 17.7], [2.61, 3.59, 17.7], [0.36, 1.8, 17.8], [2.84, 5.39, 18.28], [4.21, 3.16, 18.64], [4.21, 0.43, 18.64], [1.59, 3.16, 19.22], [1.59, 0.43, 19.22], [0.22, 5.39, 19.57], [2.98, 1.8, 20.06], [0.0, 0.0, 20.16], [0.0, 3.59, 20.16], [2.25, 5.39, 20.26], [5.0, 1.8, 20.74], [3.63, 4.04, 21.1], [3.62, 6.74, 21.11], [1.03, 4.03, 21.69], [1.0, 6.76, 21.72], [2.37, 1.8, 22.05], [4.86, 5.35, 22.49], [2.61, 0.03, 22.65], [2.61, 3.57, 22.65], [0.36, 1.8, 22.7], [2.86, 5.39, 23.22], [4.26, 3.22, 23.45], [4.26, 0.37, 23.44], [1.57, 3.14, 24.23], [1.57, 0.45, 24.23], [0.3, 5.39, 24.66], [2.81, 1.79, 25.37], [5.12, 0.03, 25.0], [5.12, 3.56, 25.0], [2.41, 5.42, 25.19], [4.91, 1.79, 25.65], [3.52, 3.9, 25.87], [3.63, 6.9, 25.95], [0.85, 10.96, 7.03], [0.85, 14.18, 7.03], [2.44, 8.98, 7.33], [5.11, 12.57, 7.71], [2.49, 7.22, 7.88], [2.49, 10.73, 7.88], [0.34, 8.98, 7.76], [2.97, 12.57, 7.9], [4.16, 10.34, 8.77], [4.16, 7.62, 8.77], [1.63, 10.42, 9.46], [1.63, 7.55, 9.46], [0.25, 12.57, 9.7], [2.98, 8.98, 10.17], [5.21, 7.19, 10.29], [5.21, 10.77, 10.29], [2.22, 12.57, 10.47], [4.99, 8.98, 10.9], [3.64, 11.24, 11.26], [3.64, 13.91, 11.26], [1.02, 11.23, 11.84], [1.02, 13.91, 11.84], [2.39, 8.98, 12.19], [4.86, 12.57, 12.67], [2.61, 7.18, 12.77], [2.61, 10.77, 12.77], [0.36, 8.98, 12.88], [2.84, 12.57, 13.36], [4.21, 10.34, 13.71], [4.21, 7.62, 13.71], [1.59, 10.34, 14.29], [1.59, 7.62, 14.29], [0.22, 12.57, 14.65], [2.98, 8.98, 15.13], [0.0, 7.18, 15.23], [0.0, 10.77, 15.23], [2.25, 12.57, 15.34], [5.0, 8.98, 15.82], [3.63, 11.21, 16.18], [3.63, 13.93, 16.18], [1.02, 11.21, 16.76], [1.02, 13.93, 16.76], [2.39, 8.98, 17.11], [4.86, 12.57, 17.59], [2.61, 7.18, 17.7], [2.61, 10.77, 17.7], [0.36, 8.98, 17.8], [2.84, 12.57, 18.28], [4.21, 10.34, 18.64], [4.21, 7.62, 18.64], [1.59, 10.34, 19.22], [1.59, 7.62, 19.22], [0.22, 12.57, 19.57], [2.98, 8.98, 20.06], [0.0, 7.18, 20.16], [0.0, 10.77, 20.16], [2.25, 12.57, 20.26], [5.0, 8.98, 20.74], [3.62, 11.22, 21.11], [3.63, 13.91, 21.1], [1.01, 11.2, 21.72], [1.03, 13.92, 21.69], [2.37, 8.98, 22.07], [4.86, 12.61, 22.49], [2.61, 7.18, 22.63], [2.61, 10.77, 22.63], [0.36, 8.98, 22.68], [2.86, 12.57, 23.23], [4.22, 10.34, 23.51], [4.22, 7.62, 23.51], [1.62, 10.37, 24.24], [1.62, 7.59, 24.24], [0.3, 12.57, 24.66], [2.98, 8.98, 25.13], [5.17, 7.18, 24.98], [5.17, 10.78, 24.98], [2.41, 12.54, 25.19], [5.08, 8.98, 25.58], [3.64, 11.07, 25.94], [3.53, 14.06, 25.87], [0.57, 2.55, 38.72], [1.9, 0.32, 38.69], [4.48, 0.33, 38.69], [3.18, 2.71, 39.05], [3.19, 13.89, 36.6], [1.92, 1.81, 36.61], [4.46, 1.81, 36.61], [0.58, 13.77, 36.59], [0.57, 2.48, 34.45], [1.89, 0.31, 34.44], [4.48, 0.31, 34.44], [3.19, 2.7, 34.41], [3.22, 13.95, 32.24], [1.91, 1.78, 32.27], [4.54, 1.77, 32.27], [0.59, 13.76, 32.29], [0.65, 2.54, 30.12], [1.94, 0.29, 30.14], [4.58, 0.28, 30.03], [3.28, 2.68, 30.12], [3.34, 14.02, 27.88], [1.97, 1.77, 28.09], [4.67, 1.82, 27.86], [0.74, 13.69, 27.91], [0.57, 7.34, 38.72], [1.9, 5.11, 38.69], [4.48, 5.12, 38.69], [3.18, 7.5, 39.05], [3.19, 4.32, 36.6], [1.92, 6.6, 36.61], [4.46, 6.6, 36.61], [0.58, 4.19, 36.59], [0.57, 7.27, 34.45], [1.89, 5.09, 34.44], [4.48, 5.1, 34.44], [3.19, 7.49, 34.41], [3.19, 4.39, 32.25], [1.85, 6.56, 32.3], [4.49, 6.56, 32.28], [0.58, 4.17, 32.28], [0.52, 7.29, 30.15], [1.93, 5.05, 30.11], [4.53, 5.09, 30.0], [3.13, 7.45, 30.18], [3.31, 4.17, 27.88], [1.7, 6.61, 28.02], [4.28, 6.61, 27.88], [0.71, 4.23, 27.89], [0.57, 12.13, 38.72], [1.9, 9.9, 38.69], [4.48, 9.9, 38.69], [3.18, 12.29, 39.05], [3.19, 9.1, 36.6], [1.92, 11.39, 36.61], [4.46, 11.39, 36.61], [0.58, 8.98, 36.59], [0.57, 12.06, 34.45], [1.89, 9.88, 34.44], [4.48, 9.88, 34.44], [3.19, 12.28, 34.41], [3.17, 9.21, 32.3], [1.85, 11.39, 32.29], [4.47, 11.38, 32.24], [0.54, 8.97, 32.3], [0.48, 12.1, 30.12], [1.83, 9.89, 30.23], [4.47, 9.87, 30.07], [3.11, 12.27, 30.02], [3.03, 9.08, 28.17], [1.65, 11.23, 28.01], [4.28, 11.31, 27.85], [0.48, 8.93, 27.75]], "relaxed_positions_A": [[0.85, 3.78, 7.03], [0.85, 7.0, 7.03], [2.44, 1.8, 7.33], [5.11, 5.39, 7.71], [2.49, 0.04, 7.88], [2.49, 3.55, 7.88], [0.34, 1.79, 7.76], [2.97, 5.39, 7.9], [4.16, 3.15, 8.77], [4.16, 0.44, 8.77], [1.63, 3.23, 9.46], [1.63, 0.36, 9.46], [0.25, 5.39, 9.7], [2.98, 1.8, 10.17], [5.21, 0.01, 10.29], [5.21, 3.58, 10.29], [2.22, 5.39, 10.47], [4.99, 1.8, 10.9], [3.64, 4.05, 11.26], [3.64, 6.72, 11.26], [1.02, 4.05, 11.84], [1.02, 6.72, 11.84], [2.39, 1.8, 12.19], [4.86, 5.39, 12.67], [2.61, 0.0, 12.77], [2.61, 3.59, 12.77], [0.36, 1.8, 12.88], [2.84, 5.39, 13.36], [4.21, 3.16, 13.71], [4.21, 0.43, 13.71], [1.59, 3.16, 14.29], [1.59, 0.43, 14.29], [0.22, 5.39, 14.65], [2.98, 1.8, 15.13], [0.0, 0.0, 15.23], [0.0, 3.59, 15.23], [2.25, 5.39, 15.34], [5.0, 1.8, 15.82], [3.63, 4.03, 16.18], [3.63, 6.75, 16.18], [1.02, 4.03, 16.76], [1.02, 6.75, 16.76], [2.39, 1.8, 17.11], [4.86, 5.39, 17.59], [2.61, 0.0, 17.7], [2.61, 3.59, 17.7], [0.36, 1.8, 17.8], [2.84, 5.39, 18.28], [4.21, 3.16, 18.64], [4.21, 0.43, 18.64], [1.59, 3.16, 19.22], [1.59, 0.43, 19.22], [0.22, 5.39, 19.57], [2.98, 1.8, 20.06], [0.0, 0.0, 20.16], [0.0, 3.59, 20.16], [2.25, 5.39, 20.26], [5.0, 1.8, 20.74], [3.62, 4.04, 21.08], [3.62, 6.74, 21.08], [1.03, 4.04, 21.68], [1.02, 6.75, 21.7], [2.37, 1.8, 22.04], [4.85, 5.36, 22.5], [2.61, 0.02, 22.65], [2.61, 3.57, 22.64], [0.36, 1.8, 22.71], [2.85, 5.38, 23.21], [4.26, 3.23, 23.43], [4.26, 0.36, 23.42], [1.56, 3.14, 24.21], [1.56, 0.46, 24.22], [0.28, 5.39, 24.64], [2.8, 1.8, 25.39], [5.1, 0.03, 24.99], [5.1, 3.57, 24.99], [2.38, 5.42, 25.19], [4.89, 1.8, 25.63], [3.5, 3.9, 25.85], [3.62, 6.89, 25.94], [0.85, 10.96, 7.03], [0.85, 14.18, 7.03], [2.44, 8.98, 7.33], [5.11, 12.57, 7.71], [2.49, 7.22, 7.88], [2.49, 10.73, 7.88], [0.34, 8.98, 7.76], [2.97, 12.57, 7.9], [4.16, 10.34, 8.77], [4.16, 7.62, 8.77], [1.63, 10.42, 9.46], [1.63, 7.55, 9.46], [0.25, 12.57, 9.7], [2.98, 8.98, 10.17], [5.21, 7.19, 10.29], [5.21, 10.77, 10.29], [2.22, 12.57, 10.47], [4.99, 8.98, 10.9], [3.64, 11.24, 11.26], [3.64, 13.91, 11.26], [1.02, 11.23, 11.84], [1.02, 13.91, 11.84], [2.39, 8.98, 12.19], [4.86, 12.57, 12.67], [2.61, 7.18, 12.77], [2.61, 10.77, 12.77], [0.36, 8.98, 12.88], [2.84, 12.57, 13.36], [4.21, 10.34, 13.71], [4.21, 7.62, 13.71], [1.59, 10.34, 14.29], [1.59, 7.62, 14.29], [0.22, 12.57, 14.65], [2.98, 8.98, 15.13], [0.0, 7.18, 15.23], [0.0, 10.77, 15.23], [2.25, 12.57, 15.34], [5.0, 8.98, 15.82], [3.63, 11.21, 16.18], [3.63, 13.93, 16.18], [1.02, 11.21, 16.76], [1.02, 13.93, 16.76], [2.39, 8.98, 17.11], [4.86, 12.57, 17.59], [2.61, 7.18, 17.7], [2.61, 10.77, 17.7], [0.36, 8.98, 17.8], [2.84, 12.57, 18.28], [4.21, 10.34, 18.64], [4.21, 7.62, 18.64], [1.59, 10.34, 19.22], [1.59, 7.62, 19.22], [0.22, 12.57, 19.57], [2.98, 8.98, 20.06], [0.0, 7.18, 20.16], [0.0, 10.77, 20.16], [2.25, 12.57, 20.26], [5.0, 8.98, 20.74], [3.62, 11.22, 21.08], [3.62, 13.92, 21.08], [1.02, 11.21, 21.7], [1.03, 13.92, 21.68], [2.37, 8.98, 22.06], [4.85, 12.59, 22.5], [2.61, 7.19, 22.63], [2.62, 10.77, 22.63], [0.37, 8.98, 22.7], [2.85, 12.57, 23.22], [4.26, 10.4, 23.44], [4.25, 7.56, 23.44], [1.63, 10.36, 24.25], [1.62, 7.6, 24.25], [0.29, 12.57, 24.64], [2.92, 8.98, 25.3], [5.14, 7.18, 24.95], [5.15, 10.77, 24.95], [2.38, 12.54, 25.19], [5.01, 8.98, 25.51], [3.63, 11.08, 25.93], [3.51, 14.06, 25.85], [0.61, 2.54, 38.73], [1.93, 0.31, 38.71], [4.51, 0.32, 38.71], [3.22, 2.7, 39.06], [3.22, 13.88, 36.61], [1.95, 1.8, 36.63], [4.49, 1.8, 36.63], [0.61, 13.76, 36.6], [0.61, 2.47, 34.46], [1.92, 0.3, 34.45], [4.52, 0.3, 34.45], [3.22, 2.69, 34.43], [3.24, 13.93, 32.24], [1.94, 1.76, 32.27], [4.57, 1.75, 32.27], [0.62, 13.74, 32.3], [0.67, 2.52, 30.13], [1.96, 0.27, 30.14], [4.6, 0.28, 30.03], [3.31, 2.69, 30.11], [3.37, 14.02, 27.86], [1.99, 1.77, 28.1], [4.68, 1.82, 27.85], [0.76, 13.69, 27.91], [0.61, 7.33, 38.73], [1.93, 5.1, 38.71], [4.51, 5.11, 38.71], [3.22, 7.49, 39.06], [3.22, 4.31, 36.61], [1.95, 6.59, 36.63], [4.49, 6.59, 36.63], [0.61, 4.18, 36.6], [0.61, 7.26, 34.46], [1.92, 5.08, 34.45], [4.52, 5.09, 34.45], [3.22, 7.48, 34.43], [3.23, 4.38, 32.25], [1.89, 6.54, 32.3], [4.53, 6.53, 32.28], [0.61, 4.15, 32.28], [0.55, 7.3, 30.16], [1.95, 5.04, 30.11], [4.57, 5.09, 30.0], [3.17, 7.44, 30.19], [3.36, 4.17, 27.86], [1.75, 6.61, 28.04], [4.33, 6.61, 27.85], [0.75, 4.21, 27.89], [0.61, 12.12, 38.73], [1.93, 9.89, 38.71], [4.51, 9.89, 38.71], [3.22, 12.28, 39.06], [3.22, 9.09, 36.61], [1.95, 11.38, 36.63], [4.49, 11.38, 36.63], [0.61, 8.97, 36.6], [0.61, 12.05, 34.46], [1.92, 9.87, 34.45], [4.52, 9.87, 34.45], [3.22, 12.27, 34.43], [3.21, 9.19, 32.3], [1.89, 11.38, 32.28], [4.51, 11.37, 32.25], [0.58, 8.95, 32.31], [0.53, 12.1, 30.14], [1.86, 9.88, 30.23], [4.52, 9.87, 30.09], [3.16, 12.26, 30.01], [3.07, 9.08, 28.19], [1.68, 11.22, 28.03], [4.31, 11.3, 27.83], [0.51, 8.93, 27.78]], "largest_force_eV_per_A": 0.058}, "run_times": ["structure search with the learned potential PET-MAD and D3 (232 atoms): 458 s on 16 vCPUs (Intel Xeon).", "r²SCAN+rVV10 potentials and edges of a bulk crystal in our DFT code (20 atoms): 5 s on 16 vCPUs (AMD EPYC).", "HSE06 band edges of a bulk crystal in our DFT code (20 atoms): 11 s on 16 vCPUs (AMD EPYC).", "r²SCAN+rVV10 relaxation of a slab in our DFT code, 3 runs (72 to 232 atoms): 173 to 3,541 s each on 16 vCPUs (AMD EPYC, Intel Xeon).", "r²SCAN+rVV10 single point of a slab in our DFT code, 3 runs (72 to 232 atoms): 165 to 1,574 s each on 16 vCPUs (Intel Xeon)."]}